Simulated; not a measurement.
{"formula": "BaN", "space_group": "C2/m", "property": "a calculation that gave no result", "of": {"calculation": "magnetocrystalline anisotropy", "settings": {"functional": "r2SCAN", "self-consistent": false}}, "method": {"name": "magnetocrystalline anisotropy, for the crystal as relaxed in r²SCAN+rVV10", "program": "our DFT code"}, "notes": ["The remaining notes are on the crystal's structure and ground state.", "r²SCAN+rVV10 can choose the wrong magnetic order, or give one to a crystal that really has none."], "caution": "The crystal's structure or ground state is in some doubt; see the notes after the results.", "structure": {"cell": {"a": 14.244, "b": 3.953, "c": 6.813, "beta": 91.01}, "sites": [["Ba", "4i", 0.1443, 0, 0.4104], ["Ba", "4i", 0.3577, 0, 0.0912], ["N", "4i", 0.238, 0, 0.7521], ["N", "4i", 0.4846, 0, 0.4151]], "relaxed_in": "r²SCAN+rVV10", "starting_structure": "a guess, made by putting other elements into another crystal's structure, and relaxing or resizing it with learned potentials"}, "ground_state": {"method": "r²SCAN+rVV10", "program": "our DFT code", "energy_above_hull_meV_per_atom": 22, "magnetic_order": "antiferromagnetic"}, "notes_on_the_results": {"notes": ["The anisotropy is not settled, since second variation couldn't be solved, and self-consistent runs alone aren't made for an order of so low a symmetry. The finest k-mesh has 48 points, with a smearing of 0.05 eV.", "The remaining notes are on the crystal's structure and ground state.", "Only estimates put some other structures of this formula higher, so one may still be lower. They rest partly on a stored DFT result in VASP's r²SCAN, shifted by a fit to the scale of our DFT code's r²SCAN+rVV10, and partly on a structure that a learned potential relaxed, and DFT didn't.", "Where a spin is spread over several atoms, as here, the gap in r²SCAN+rVV10 was typically about half of HSE06's in our tests."]}, "run_times": {"this_calculation": ["Our DFT code, r²SCAN single point with force-theorem magnetic anisotropy, stopped by an error (16 atoms, 48 k-points, spin-polarised): 51 s on 16 vCPUs (AMD EPYC).", "Our DFT code, r²SCAN single point (16 atoms, 48 k-points, spin-polarised): 11 s on 16 vCPUs (AMD EPYC).", "pymatgen, Ewald sums of magnetic dipoles: 1 s on 4 vCPUs (AMD EPYC).", "Together these used 17 vCPU-minutes."]}}